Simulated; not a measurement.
{"material": "Immm CsO(011) on F-43m SiGe(110)", "family": "junctions of semiconductors and insulators", "design": {"substrate": "SiGe", "film": "CsO", "fit": 1}, "method": "One abrupt interface between two stoichiometric slabs in vacuum, at 0 K, with the film strained to the substrate. Indices are on the axes of each space group's standard setting. Each crystal was relaxed beforehand in r²SCAN+rVV10 in VASP. The learned potential PET-MAD ranked its faces and endings, and with D3 chose the arrangement, and but for magnetic metals and some other magnets set the film's thinning and inner displacements and each slab's far face, which DFT holds as they are. r²SCAN+rVV10 in our DFT code (PAW, 480 eV, dipole correction) relaxed up to 6 Å on each side of the interface, and the same atoms of each slab alone, for up to three pairs of endings. The values are those of the pair with the highest work of separation less the cost of its two cuts, which is the potential's less what the bare slabs gain in DFT. Band edges are those of the unstrained bulk crystals in HSE06, plus any spin–orbit shift from r²SCAN in VASP, lined up by the atoms' potentials in each slab's middle, and followed to the interface along any field there.", "check_against_measurements": {"summary": "The valence offsets were compared with published measurements on 103 pairs, whatever face was measured, and the conduction offsets on 40, many of them derived from measured gaps. They were 0.91 and 0.93 eV off (root mean square). Half of the valence offsets were within 0.38 eV, but 19 missed by over 1 eV, and the worst by 3.9 eV. Sorted afterwards, those with a face that is said to be made neutral by a partly filled plane, or with a warning of a field, did no better than predicting no change, and those with a gap of over 6 eV were about 1.2 eV off. The work and the dipole are unchecked. About a fifth of the library was added after this comparison: most of its magnets, ordered alloys and semimetals, every crystal of over 24 atoms, and those with Pr, Nd or a noble gas.", "properties": {"valence offset": {"bar": "missed, with a mean error in a change of 0.92 eV, against a bar of 0.35 and 1.76 for predicting no change", "least_change_taken_as_resolved": "0.95 eV"}, "conduction offset": {"bar": "missed, with a mean error in a change of 0.70 eV, against a bar of 0.35 and 1.42 for predicting no change", "least_change_taken_as_resolved": "0.95 eV"}}}, "known_limit": "Our DFT code often warns that a k-mesh, which is shifted off Γ, lacks the crystal's symmetry. For 107 bulk crystals with that warning, the HSE06 gaps were within 0.1 eV of VASP's. Its effect on the slabs is untested.", "warnings": ["Nothing tests how far the two crystals would react in time, or whether this interface could be grown. Other faces, endings or oxygen contents can give very different values."], "caution": "Some of these results are doubtful; see the notes after them.", "substrate": {"formula": "SiGe", "space_group": "F-43m", "lattice_lengths_A": [5.53, 5.53, 5.53], "face": "(110)", "cells_in_the_ending": 1, "outer_planes_before_relaxing": "SiGe, SiGe at 2.0 Å", "on_the_relaxed_bare_face": "each element's outermost atom lies at a depth of 0.0 Å for Ge and 0.8 Å for Si", "hse06_gap_eV": 1.01, "r2scan_rvv10_gap_without_spin_orbit_coupling_eV": 0.72, "spin_orbit_coupling_included": true, "bare_ionisation_energy_eV": 5.11, "bare_electron_affinity_eV": 4.1}, "film": {"formula": "CsO", "space_group": "Immm", "lattice_lengths_A": [4.281, 6.384, 7.485], "face": "(011)", "cells_in_the_ending": 1, "outer_planes_before_relaxing": "Cs, O at 0.6 Å, O at 1.8 Å, Cs at 2.4 Å", "on_the_relaxed_bare_face": "each element's outermost atom lies at a depth of 0.0 Å for Cs and 0.7 Å for O", "note": "The lattice lengths are the unstrained crystal's, and the bare levels the strained film's.", "hse06_gap_eV": 3.23, "r2scan_rvv10_gap_without_spin_orbit_coupling_eV": 2.08, "spin_orbit_coupling_included": true, "bare_ionisation_energy_eV": 2.51, "bare_electron_affinity_eV": -0.72}, "fit": "3 cells of CsO(011) on 3 of SiGe(110), with [11-1] along [001], in 64.9 Å² and 126 atoms; the film is strained by +3.4% and −0.7% in the plane and −1.3% along its normal", "values": {"valence_offset_eV": -0.69, "conduction_offset_eV": 1.53, "work_of_separation_J_per_m2": 0.44, "shortest_distance_across_A": 3.76, "interface_dipole_eV": -3.3, "alignment": "straddling (type I), with the lower conduction edge in SiGe and the higher valence edge in SiGe"}, "standard_errors": {}, "definitions": {"valence_offset_eV": "The film's valence edge less the substrate's.", "conduction_offset_eV": "The film's conduction edge less the substrate's.", "work_of_separation_J_per_m2": "The energy to part the interface into two relaxed slabs, with the film still strained.", "shortest_distance_across_A": "The shortest distance between an atom of the substrate and one of the film.", "interface_dipole_eV": "How far joining raises the film's levels against the substrate's, from where a common vacuum level puts them."}, "search": ["the learned potential PET-MAD, with D3's dispersion, relaxed 32 placings, and has a work of separation of 0.51 J/m² for this one", "SiGe ends, before relaxing and in one cell of its face, in SiGe, SiGe at 2.0 Å", "CsO ends, before relaxing and in one cell of its face, in Cs, O at 0.6 Å, O at 1.8 Å, Cs at 2.4 Å", "the far face of SiGe, away from the interface, is capped with hydrogen, which the count of atoms includes"], "other_endings": [], "bonding": "shortest distance across 3.76 Å (Cs–Ge, the film's atom first); contacts within 1.17 times their covalent radii and 0.7 Å of both atoms' shortest: Cs–Ge 6.2 per nm² at 3.76–3.84 Å, Cs–Si 3.1 per nm² at 3.96–3.98 Å", "structure": {"cell_A": [[0.0, 5.53, 0.0], [-11.732, 0.0, 0.0], [0.0, 0.0, 57.6]], "symbols": "Ge Si Ge Si Ge Si Ge Si Ge Si Ge Si Ge Si Ge Si Ge Si Ge Si Ge Si Ge Si H H Ge Si Ge Si Ge Si Ge Si Ge Si Ge Si Ge Si Ge Si Ge Si Ge Si Ge Si Ge Si H H Ge Si Ge Si Ge Si Ge Si Ge Si Ge Si Ge Si Ge Si Ge Si Ge Si Ge Si Ge Si H H Cs O O Cs Cs O O Cs Cs O O Cs Cs O O Cs Cs O O Cs Cs O O Cs Cs O O Cs Cs O O Cs Cs O O Cs Cs O O Cs Cs O O Cs Cs O O Cs", "substrate_atoms": 78, "positions_from_the_learned_potential_A": [[-5.86, 2.75, 8.49], [-3.9, 1.4, 8.47], [-7.81, 0.0, 10.41], [-5.86, 4.15, 10.41], [-5.86, 2.77, 12.36], [-7.82, 1.38, 12.36], [-7.82, 0.0, 14.32], [-5.87, 4.15, 14.32], [-5.87, 2.77, 16.27], [-7.82, 1.38, 16.27], [-7.82, 5.53, 18.23], [-5.87, 4.15, 18.23], [-5.87, 2.77, 20.18], [-7.82, 1.38, 20.18], [-7.82, 0.0, 22.14], [-5.87, 4.15, 22.14], [-5.87, 2.77, 24.09], [-7.82, 1.38, 24.09], [-7.82, 0.01, 26.07], [-5.87, 4.15, 26.05], [-5.89, 2.74, 28.0], [-7.84, 1.33, 28.11], [-7.83, 0.2, 30.29], [-5.88, 4.52, 29.56], [-5.86, 3.64, 7.23], [-3.9, 0.52, 7.26], [-1.95, 2.75, 8.49], [-11.72, 1.4, 8.47], [-3.9, 0.0, 10.41], [-1.95, 4.15, 10.41], [-1.95, 2.77, 12.36], [-3.91, 1.38, 12.36], [-3.91, 0.0, 14.32], [-1.96, 4.15, 14.32], [-1.96, 2.77, 16.27], [-3.91, 1.38, 16.27], [-3.91, 5.53, 18.23], [-1.96, 4.15, 18.23], [-1.96, 2.77, 20.18], [-3.91, 1.38, 20.18], [-3.91, 0.0, 22.14], [-1.96, 4.15, 22.14], [-1.96, 2.77, 24.09], [-3.91, 1.38, 24.09], [-3.91, 0.01, 26.07], [-1.96, 4.15, 26.04], [-1.95, 2.75, 27.99], [-3.92, 1.36, 28.08], [-3.9, 0.18, 30.2], [-1.92, 4.55, 29.54], [-1.95, 3.64, 7.23], [-11.72, 0.52, 7.26], [-9.77, 2.75, 8.49], [-7.81, 1.4, 8.47], [-11.72, 0.0, 10.41], [-9.77, 4.15, 10.41], [-9.77, 2.77, 12.36], [-11.73, 1.38, 12.36], [0.0, 0.0, 14.32], [-9.78, 4.15, 14.32], [-9.78, 2.77, 16.27], [0.0, 1.38, 16.27], [0.0, 5.53, 18.23], [-9.78, 4.15, 18.23], [-9.78, 2.77, 20.18], [0.0, 1.38, 20.18], [0.0, 0.0, 22.14], [-9.78, 4.15, 22.14], [-9.78, 2.77, 24.09], [0.0, 1.38, 24.09], [-11.73, 0.0, 26.07], [-9.78, 4.14, 26.05], [-9.79, 2.75, 28.0], [-0.01, 1.34, 28.08], [-11.72, 0.24, 30.27], [-9.78, 4.57, 29.54], [-9.77, 3.64, 7.23], [-7.81, 0.52, 7.26], [-5.85, 1.27, 50.37], [-4.65, 4.21, 49.67], [-8.13, 1.43, 48.54], [-6.96, 4.29, 47.94], [-8.0, 1.57, 45.49], [-6.83, 4.43, 44.89], [-6.43, 5.3, 43.73], [-5.25, 2.63, 43.13], [-6.36, 5.45, 40.7], [-5.18, 2.78, 40.1], [-4.78, 3.65, 38.94], [-7.51, 2.82, 38.33], [-4.65, 3.81, 35.86], [-7.43, 2.93, 35.3], [-6.99, 3.82, 34.21], [-5.73, 1.29, 33.35], [-9.76, 3.11, 50.37], [-8.56, 0.52, 49.67], [-0.31, 3.27, 48.54], [-10.88, 0.6, 47.94], [-0.18, 3.41, 45.49], [-10.74, 0.74, 44.89], [-10.34, 1.62, 43.73], [-9.16, 4.47, 43.13], [-10.27, 1.76, 40.7], [-9.09, 4.62, 40.1], [-8.69, 5.5, 38.94], [-11.42, 4.66, 38.33], [-8.54, 0.09, 35.81], [-11.28, 4.71, 35.34], [-10.89, 0.05, 34.22], [-9.63, 3.07, 33.17], [-1.94, 4.96, 50.37], [-0.73, 2.37, 49.67], [-4.22, 5.11, 48.54], [-3.05, 2.44, 47.94], [-4.09, 5.26, 45.49], [-2.92, 2.58, 44.89], [-2.52, 3.46, 43.73], [-1.34, 0.78, 43.13], [-2.44, 3.61, 40.7], [-1.27, 0.93, 40.1], [-0.87, 1.81, 38.94], [-3.6, 0.98, 38.33], [-0.64, 1.93, 35.85], [-3.47, 1.12, 35.42], [-3.04, 2.01, 34.32], [-1.87, 4.97, 33.42]], "relaxed_positions_A": [[-5.86, 2.75, 8.49], [-3.9, 1.4, 8.47], [-7.81, 0.0, 10.41], [-5.86, 4.15, 10.41], [-5.86, 2.77, 12.36], [-7.82, 1.38, 12.36], [-7.82, 0.0, 14.32], [-5.87, 4.15, 14.32], [-5.87, 2.77, 16.27], [-7.82, 1.38, 16.27], [-7.82, 5.53, 18.23], [-5.87, 4.15, 18.23], [-5.87, 2.77, 20.18], [-7.82, 1.38, 20.18], [-7.82, 0.0, 22.14], [-5.87, 4.15, 22.14], [-5.87, 2.77, 24.09], [-7.82, 1.38, 24.09], [-7.82, 0.02, 26.08], [-5.87, 4.16, 26.04], [-5.88, 2.76, 28.01], [-7.83, 1.35, 28.09], [-7.83, 0.21, 30.29], [-5.87, 4.61, 29.48], [-5.86, 3.64, 7.23], [-3.9, 0.52, 7.26], [-1.95, 2.75, 8.49], [-11.72, 1.4, 8.47], [-3.9, 0.0, 10.41], [-1.95, 4.15, 10.41], [-1.95, 2.77, 12.36], [-3.91, 1.38, 12.36], [-3.91, 0.0, 14.32], [-1.96, 4.15, 14.32], [-1.96, 2.77, 16.27], [-3.91, 1.38, 16.27], [-3.91, 5.53, 18.23], [-1.96, 4.15, 18.23], [-1.96, 2.77, 20.18], [-3.91, 1.38, 20.18], [-3.91, 0.0, 22.14], [-1.96, 4.15, 22.14], [-1.96, 2.77, 24.09], [-3.91, 1.38, 24.09], [-3.91, 0.02, 26.08], [-1.96, 4.16, 26.04], [-1.95, 2.76, 28.0], [-3.91, 1.38, 28.07], [-3.89, 0.21, 30.22], [-1.92, 4.63, 29.44], [-1.95, 3.64, 7.23], [-11.72, 0.52, 7.26], [-9.77, 2.75, 8.49], [-7.81, 1.4, 8.47], [-11.72, 0.0, 10.41], [-9.77, 4.15, 10.41], [-9.77, 2.77, 12.36], [-11.73, 1.38, 12.36], [0.0, 0.0, 14.32], [-9.78, 4.15, 14.32], [-9.78, 2.77, 16.27], [0.0, 1.38, 16.27], [0.0, 5.53, 18.23], [-9.78, 4.15, 18.23], [-9.78, 2.77, 20.18], [0.0, 1.38, 20.18], [0.0, 0.0, 22.14], [-9.78, 4.15, 22.14], [-9.78, 2.77, 24.09], [0.0, 1.38, 24.09], [-11.73, 0.02, 26.07], [-9.77, 4.15, 26.04], [-9.78, 2.76, 28.01], [-0.0, 1.35, 28.08], [-11.71, 0.25, 30.28], [-9.78, 4.63, 29.46], [-9.77, 3.64, 7.23], [-7.81, 0.52, 7.26], [-5.84, 1.28, 50.31], [-4.64, 4.22, 49.62], [-8.13, 1.44, 48.49], [-6.96, 4.3, 47.88], [-8.0, 1.58, 45.44], [-6.82, 4.44, 44.83], [-6.42, 5.31, 43.67], [-5.25, 2.64, 43.07], [-6.35, 5.46, 40.64], [-5.18, 2.79, 40.04], [-4.78, 3.67, 38.88], [-7.51, 2.83, 38.28], [-4.65, 3.81, 35.85], [-7.42, 2.94, 35.23], [-6.98, 3.85, 34.18], [-5.73, 1.28, 33.32], [-9.76, 3.13, 50.31], [-8.55, 0.53, 49.62], [-0.31, 3.28, 48.49], [-10.87, 0.61, 47.88], [-0.18, 3.42, 45.44], [-10.73, 0.75, 44.83], [-10.33, 1.63, 43.67], [-9.16, 4.48, 43.07], [-10.26, 1.77, 40.64], [-9.09, 4.63, 40.04], [-8.69, 5.51, 38.88], [-11.42, 4.68, 38.28], [-8.54, 0.11, 35.78], [-11.27, 4.72, 35.27], [-10.9, 0.06, 34.17], [-9.64, 3.08, 33.12], [-1.93, 4.97, 50.31], [-0.73, 2.38, 49.62], [-4.22, 5.12, 48.49], [-3.05, 2.45, 47.88], [-4.09, 5.27, 45.44], [-2.91, 2.59, 44.83], [-2.51, 3.47, 43.67], [-1.34, 0.79, 43.07], [-2.44, 3.62, 40.64], [-1.27, 0.95, 40.04], [-0.87, 1.82, 38.88], [-3.6, 0.99, 38.28], [-0.64, 1.93, 35.82], [-3.46, 1.12, 35.34], [-3.04, 2.02, 34.28], [-1.9, 4.89, 33.4]], "largest_force_eV_per_A": 0.024}, "notes_on_the_results": {"warnings": ["Alone, the slab of SiGe has states deep in its gap, as a face that isn't fully reconstructed does. Its bare levels, the dipole and the work may therefore be far from a real surface's, and so may the line-up where the crystals hardly bond.", "The joined cell has next to no gap in r²SCAN, so the offsets depend on how the states there are filled."]}, "run_times": ["structure search with the learned potential PET-MAD and D3 (126 atoms): 193 s on 16 vCPUs (Intel Xeon).", "r²SCAN+rVV10 potentials and edges of a bulk crystal in our DFT code, 2 runs (2 to 4 atoms): 3 to 12 s each on 16 vCPUs (AMD EPYC).", "HSE06 band edges of a bulk crystal in our DFT code, 2 runs (2 to 4 atoms): 4 to 8 s each on 16 vCPUs (AMD EPYC).", "r²SCAN+rVV10 relaxation of a slab in our DFT code, 3 runs (48 to 126 atoms): 65 to 626 s each on 16 vCPUs (Intel Xeon).", "r²SCAN+rVV10 single point of a slab in our DFT code, 3 runs (48 to 126 atoms): 17 to 154 s each on 16 vCPUs (AMD EPYC, Intel Xeon)."]}